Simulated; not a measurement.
{"material": "amorphous Sb₂₂Ge₁₈S₆₀", "family": "chalcogenide glasses", "design": {"Ge": 18, "As": 0, "Sb": 22, "Si": 0, "Ga": 0, "chalcogens": {"S": 100}}, "nominal_atomic_percent": {"Sb": 22, "Ge": 18, "S": 60.0}, "method": "One small cell of this glass, which a learned potential quenched from the melt. r²SCAN-D3 in the DFT code relaxed the atoms without spin, in a cell whose volume the potential had set, and HSE06 was run on the result. A gap lies between a cell's highest filled and lowest empty levels at Γ. The gap without tail states leaves about four orbitals per hundred atoms out of each band. The formation energy is from the elements' crystals, with no correction. The quench is many orders of magnitude faster than any real melt's, and the glass has no hydrogen or pores, so a deposited film may be denser or lighter. This composition may crystallise or unmix when it is really melted. In tests r²SCAN-D3 lowered the potential's resting cells by 20 to 75 meV/atom, so the potential's structures are approximate.", "check_against_measurements": "None of these values has been checked against measurements.", "atoms_in_the_cell": {"Ge": 14, "S": 49, "Sb": 18}, "shows_crystalline_order": false, "formation_energy_ev_per_atom": -0.255, "r2scan_gap_ev": 1.432, "r2scan_gap_without_tail_states_ev": 2.143, "hse06_gap_ev": 1.839, "hse06_gap_without_tail_states_ev": 2.635, "relaxation": {"converged": true, "steps": 18, "energy_change_ev": -3.876, "largest_force_left_ev_per_angstrom": 0.058}, "structure_from_the_learned_potential": {"cubic_cell_side_angstrom": 13.174, "positions_angstrom": {"Ge": [[5.867, 5.456, 11.479], [9.177, 4.409, 12.15], [7.295, 10.026, 6.041], [1.46, 2.219, 9.228], [11.87, 1.968, 11.395], [11.961, 7.887, 8.821], [9.986, 11.677, 4.61], [4.514, 8.587, 12.497], [7.943, 9.659, 2.642], [3.569, 5.094, 4.362], [2.355, 11.351, 12.841], [2.75, 1.83, 5.622], [9.741, 8.784, 12.224], [0.939, 6.742, 6.5]], "S": [[9.978, 5.448, 0.77], [8.727, 6.933, 3.982], [7.843, 2.658, 12.433], [1.646, 9.989, 1.33], [7.857, 3.682, 2.991], [5.296, 6.365, 3.66], [9.231, 11.625, 2.528], [8.008, 5.934, 10.966], [6.69, 9.115, 12.878], [3.634, 10.325, 11.335], [3.636, 13.16, 6.509], [9.539, 3.707, 6.105], [1.655, 3.055, 7.153], [0.281, 1.985, 12.973], [10.397, 7.04, 7.503], [5.301, 3.718, 10.135], [10.575, 0.367, 12.28], [10.985, 3.957, 10.897], [12.397, 10.047, 8.653], [11.192, 1.904, 3.118], [12.205, 11.867, 4.552], [6.288, 2.308, 7.165], [6.809, 12.716, 12.22], [11.3, 7.336, 10.927], [1.38, 1.293, 3.956], [6.81, 11.678, 7.57], [11.415, 9.641, 0.385], [9.223, 0.28, 5.735], [3.17, 6.088, 6.431], [5.415, 4.961, 0.383], [3.058, 9.376, 7.937], [6.339, 8.115, 6.852], [1.738, 3.992, 10.558], [12.762, 5.286, 5.49], [13.15, 6.562, 0.664], [0.657, 6.662, 8.711], [0.599, 8.624, 5.375], [9.393, 10.484, 10.687], [3.111, 0.91, 9.964], [8.919, 1.244, 9.237], [6.278, 10.468, 4.11], [3.312, 13.15, 0.547], [1.789, 5.104, 3.062], [9.515, 9.806, 5.807], [6.123, 1.027, 2.211], [4.508, 7.095, 10.794], [12.595, 1.292, 9.364], [4.393, 3.026, 4.6], [0.509, 11.846, 11.733]], "Sb": [[5.94, 0.39, 5.71], [3.565, 2.711, 11.616], [9.343, 12.365, 7.984], [12.39, 1.108, 5.135], [7.739, 5.946, 1.771], [8.374, 1.604, 1.429], [11.349, 4.747, 7.442], [6.474, 1.101, 9.254], [2.332, 5.93, 0.798], [6.959, 10.619, 10.912], [12.538, 12.946, 0.469], [1.068, 10.448, 6.979], [7.069, 5.836, 5.38], [4.022, 8.551, 5.832], [3.479, 8.419, 1.838], [0.008, 8.485, 12.333], [5.529, 12.124, 1.07], [10.283, 4.128, 3.809]]}}, "structure_relaxed_by_dft": {"cubic_cell_side_angstrom": 13.174, "positions_angstrom": {"Ge": [[6.039, 5.5, 11.612], [9.329, 4.528, 12.249], [6.573, 10.38, 5.331], [1.552, 2.151, 9.067], [12.017, 2.051, 11.411], [11.819, 8.044, 9.046], [9.495, 11.732, 4.172], [4.728, 8.565, 12.69], [8.012, 9.184, 2.208], [3.388, 4.433, 4.54], [2.531, 11.296, 13.077], [2.576, 1.08, 5.593], [9.855, 8.949, 12.388], [0.914, 7.041, 6.639]], "S": [[9.883, 5.659, 0.889], [8.623, 6.677, 4.541], [8.058, 2.75, 12.519], [1.818, 9.746, 1.438], [8.102, 3.616, 3.102], [5.287, 5.728, 3.851], [8.73, 11.543, 2.089], [8.131, 5.917, 10.933], [6.907, 9.098, 13.006], [3.781, 10.269, 11.574], [3.698, 12.724, 6.722], [9.968, 3.627, 6.18], [1.556, 2.633, 6.868], [0.432, 2.147, 12.948], [10.377, 7.184, 7.606], [5.305, 3.919, 10.233], [10.789, 0.392, 12.263], [11.164, 4.091, 11.027], [12.221, 10.226, 8.935], [11.628, 2.255, 3.125], [11.695, 11.752, 4.109], [6.143, 2.446, 7.004], [6.834, 12.708, 11.951], [11.339, 7.463, 11.147], [1.148, 0.154, 4.21], [6.927, 12.224, 7.996], [11.616, 9.91, 0.49], [8.97, 0.478, 5.24], [3.079, 6.601, 6.45], [5.585, 5.106, 0.546], [2.869, 9.686, 8.255], [6.068, 8.422, 6.702], [1.711, 4.035, 10.221], [12.969, 5.451, 5.595], [13.165, 6.616, 0.885], [0.571, 6.921, 8.832], [0.437, 8.966, 5.621], [9.38, 10.447, 10.583], [3.268, 1.011, 9.902], [9.236, 1.511, 8.908], [6.02, 9.527, 3.246], [3.425, 13.077, 0.81], [2.049, 4.406, 2.674], [8.893, 10.052, 5.471], [6.196, 1.271, 1.849], [4.743, 7.195, 10.928], [12.666, 1.314, 9.356], [4.128, 1.887, 4.212], [0.799, 11.872, 11.852]], "Sb": [[5.76, 0.454, 5.618], [3.448, 2.888, 11.552], [9.338, 12.631, 7.587], [12.091, 0.829, 5.073], [7.604, 5.975, 2.086], [8.574, 1.682, 1.513], [11.522, 4.937, 7.551], [6.759, 1.348, 9.123], [2.237, 5.66, 0.593], [7.005, 10.514, 10.816], [12.756, 13.062, 0.484], [0.836, 10.723, 7.319], [6.714, 6.005, 5.83], [3.686, 8.956, 6.054], [3.539, 7.956, 1.809], [0.166, 8.583, 12.611], [5.802, 12.203, 0.971], [10.467, 4.348, 3.886]]}}, "run_times": ["a learned potential's quench at 0.5 K/ps in LAMMPS, 4 melts to a run, 4 runs (400 atoms): 8,030 to 8,087 s each on 4 vCPUs (Intel Xeon).", "a learned potential's quench of 6 small cells in LAMMPS (82 atoms): 236 s on 4 vCPUs (AMD EPYC).", "r²SCAN-D3 relaxation, 6 runs (80 to 82 atoms): 152 to 346 s each on 16 vCPUs (AMD EPYC, Intel Xeon).", "r²SCAN-D3 single point, 6 runs (80 to 82 atoms): 9 to 36 s each on 16 vCPUs (AMD EPYC, Intel Xeon).", "HSE06 single point, 6 runs (80 to 82 atoms): 72 to 149 s each on 16 vCPUs (AMD EPYC, Intel Xeon)."]}